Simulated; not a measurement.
{"what": "One Ar atom of 25 eV hits Si(100)-(2×1), with one F on each dimer atom, along the normal, as an ion from a plasma would", "aimed_at": "point 2 of an evenly scattered sequence", "series": "Other records change one of the energy, the projectile, the angle, the aim and the surface.", "method": "Born–Oppenheimer dynamics on r²SCAN forces from plane-wave PAW DFT in VASP, at a cutoff of 400 eV, with the PAW files Si_GW, H_GW, F_GW_new and Ar_GW, the Γ point, Gaussian smearing of 0.08 eV and no dipole correction. Our script moved the atoms by velocity Verlet, with a varying time step. The slab was relaxed in r²SCAN, to forces of 0.02 eV/Å, and starts at rest, with no thermal or zero-point motion. The Ar arrives as a neutral atom with 25 eV far from the surface, and stands for an ion that has been neutralised on its way in. The atoms at the slab's back are on weak springs, with friction and a mass of at least 16 daltons, so that they take up the shock as a deep solid would. Atoms over 6.1 Å to the side of the first contact have a weaker friction, which takes up what would have spread sideways, unless the projectile has touched them or they're off their sites. Spin-polarised states are tried as atoms come loose. They're also tried every 70 steps while a bond is broken. If a trial's state is lower, and the atom or group that gains the moment is loose, that gets the difference back as motion, having been pulled back by too high a state. Otherwise the difference is lost. Whatever comes clear of the slab is taken out of the cell, and its energy is corrected for the rest of its way by calculating it and the slab apart. The run ends 60 fs after the last atom had 1 eV or was on its way out, or at a limit of time or steps. It goes on for up to 510 fs after the hardest collision while a halogen, or a projectile heavier than He, is driven in and most of the energy is potential, since it may then rebound. If a bond has changed, an atom other than H is over 2 Å from its place, or the slab has gained or lost an atom, it's then relaxed with its back held, which is a sudden quench.", "surface": "The slab was cut from the bulk crystal, with 7 atomic layers and an H-capped back. The lowest 2 layers and their H are held. For this impact it was repeated sideways, to 2 times the area and thickened by 2.7 Å of its crystal. The cell is Si₁₄₄F₁₆H₃₂, over 236 Å², and 13.2 Å thick. Here only 64 atoms count as its back, and the rest are free.", "known_errors": "This is one trajectory, and no yield or mean. The first collision changes smoothly with the aim and the energy, but what leaves and what damage stays can change wholly with a shift of a few tenths of an Å, as a real surface's vibrations would bring. The surface is undamaged, where one under a plasma is soon disordered. The electrons stay in their ground state, so an ion's neutralisation energy and any heating of the electrons are left out. Along the part of its path that lies no more than 1 Å outside the slab, Lindhard and Scharff's formula puts the projectile's loss to them at 1.0 eV (4% of its energy), which is only a rough guide for so slow an atom. The usual cells' sizes and frictions were tested with the learned potential NEP89 and a ZBL repulsion, on 780 impacts of Ar at 25 to 75 eV on 13 surfaces, against cells of about 800 to 1,500 atoms, which for the amorphous ones were wider but no deeper. The projectile's fate was the same in 97%, and the energy that it kept differed by a mean 0.4% of the impact's. Where either cell lost an atom off its top, both lost as many in about 70%. The counts of broken bonds differed by 28% of their mean. This sort of impact hasn't been checked against measurements.", "depths": "Depths count down from the host's top, which is the highest atom of its own elements in the slab at rest, outside any loose molecule, and are negative above that. Bonds are judged by distance.", "first_atoms_near_the_line_of_flight_in_r²SCAN": [{"atom": "F", "depth_Å": -1.52, "off_the_line_by_Å": 1.28, "bonded_to": "1 Si", "its_shortest_bond_Å": 1.61, "Bader_charge_e": -0.84}, {"atom": "Si", "depth_Å": 0.0, "off_the_line_by_Å": 1.26, "bonded_to": "3 Si and 1 F", "its_shortest_bond_Å": 1.61, "Bader_charge_e": 0.89}, {"atom": "Si", "depth_Å": 1.19, "off_the_line_by_Å": 0.8, "bonded_to": "4 Si", "its_shortest_bond_Å": 2.35}, {"atom": "Si", "depth_Å": 2.67, "off_the_line_by_Å": 1.57, "bonded_to": "4 Si", "its_shortest_bond_Å": 2.34}], "outcome_in_r²SCAN": "The Ar is reflected, and keeps 1.74 eV (7.0% of its energy). Nothing else leaves within 416 fs. Once relaxed, atoms of the slab that have moved by over 1 Å: 1 F (it began 1.5 Å above the host's top). The furthest move is 4.63 Å. Bonds between its remaining atoms that are broken: 1 Si–F and 1 Si–Si. New ones: 1 Si–F (1.61 Å).", "the_trajectory_in_r²SCAN": {"fs": 416, "steps": 166, "the_projectile's_greatest_depth_Å": 0.09, "its_closest_approaches_Å": {"F": 1.77, "Si": 1.93}, "falls_to_a_lower_electronic_state": ["0.19 eV at 345 fs"], "what_came_clear": [{"what": "Ar", "through": "the top", "clear_after_fs": 215, "kinetic_energy_far_away_eV": 1.74, "degrees_from_the_normal": 29, "turned_by_degrees": 151, "cost_of_the_rest_of_its_way_when_taken_out_eV": 0.02}], "greatest_kinetic_energy_of_one_of_the_slab's_atoms_eV": {"Si": {"in_the_trajectory": 2.1, "from_a_head-on_collision_of_two_free_atoms": 24.24}, "F": {"in_the_trajectory": 5.97, "from_a_head-on_collision_of_two_free_atoms": 21.84}}, "where_the_energy_is_at_the_end_eV": {"the_motion_of_all_that_left": 1.74, "the_motion_of_all_that_stayed": 7.01, "potential_energy": 10.93, "taken_up_by_friction": 5.34, "lost_in_changes_of_electronic_state": 0.19, "lost_by_the_total's_error": -0.21}, "some_steps": {"columns": ["fs", "the projectile's depth, Å", "its kinetic energy, eV", "its nearest atom, Å", "the slab's kinetic energy, eV", "the potential energy, eV"], "rows": [[1.2, -4.49, 25.02, "F 3.24", 0.0, -0.01], [7.1, -3.84, 24.92, "F 2.65", 0.0, 0.1], [13.1, -3.19, 23.92, "F 2.12", 0.03, 1.08], [19.3, -2.55, 19.98, "F 1.78", 0.96, 4.13], [20.6, -2.42, 19.0, "F 1.77", 1.55, 4.51], [26.2, -1.92, 16.74, "F 1.96", 5.03, 3.28], [33.6, -1.32, 14.78, "Si 2.25", 6.48, 3.81], [41.8, -0.73, 9.6, "Si 2.10", 6.08, 9.4], [80.9, 0.07, 0.53, "Si 2.62", 12.05, 12.46], [140.0, -1.05, 1.63, "F 2.65", 5.2, 17.91], [161.0, -1.59, 1.78, "F 2.96", 6.3, 16.43], [203.0, -2.67, 1.77, "F 3.56", 7.12, 15.03], [245.0, null, null, null, 6.53, 14.85], [410.5, null, null, null, 6.86, 11.23]]}}, "the_hardest_collision": {"about": "The step with the greatest force on the projectile, before anything had left. Its potential energy counts from the slab at rest and the projectile far away, and is a single point in each method on r²SCAN's structures. ", "fs": 20.6, "depth_Å": -2.42, "nearest_atom": "F", "distance_Å": 1.77, "r²SCAN_force_eV_per_Å": 15.0, "the_projectile's_kinetic_energy_eV": 19.0, "potential_energy_eV": {"r²SCAN": 4.51, "r²SCAN+rVV10": 4.4, "PBEsol": 4.24, "RPBE": 4.91}, "the_methods'_spread": "0.67 eV, which is 3% of the impact's energy"}, "afterwards": {"about": "The slab was relaxed in r²SCAN to forces of 0.05 eV/Å, which can leave a few tenths of an eV of strain. The lasting energy is that of this slab, and of each atom or group that was taken out, relaxed and at rest, over the untouched slab's and the free projectile's. The other methods' are single points on r²SCAN's structures. One k-point couples the damage to its periodic images, so each method's value includes +0.02 eV, by which a shifted 2×2 mesh changes r²SCAN's on the same structures.", "lasting_energy_eV (negative is downhill)": {"r²SCAN": 1.8, "r²SCAN+rVV10": 1.75, "PBEsol": 1.94, "RPBE": 1.97}, "methods_on_its_sign": "they agree", "starting_places_with_no_like_atom_within_1_Å": "1 F", "the_furthest_moves_of_over_1_Å": ["F from -0.65 -1.11 1.52 to -1.63 -5.56 0.72"]}, "starting_structure": {"about": "36 atoms at and beneath the first contact, relaxed in r²SCAN. All places are in Cartesian Å, with x and y from the aim, and z from the host's top. The line of flight crosses x = y = 0 at z = 3.50.", "cell": [[10.872, 10.872, 0.0], [-10.872, 10.872, 0.0], [0.0, 0.0, 27.2]], "r²SCAN_gap_on_these_k-points_eV": 1.16, "atoms": ["F -0.65 -1.11 1.52", "F 2.07 1.61 1.52", "F -3.37 -3.83 1.52", "F -3.12 1.36 1.51", "F -0.40 4.08 1.51", "F 2.32 -4.07 1.51", "F 5.03 -1.35 1.51", "Si -1.03 -0.73 0.00", "Si 1.69 1.99 0.00", "Si -2.74 0.98 0.00", "Si -0.02 3.70 0.00", "Si -3.74 -3.45 0.00", "Si 2.70 -4.45 0.00", "Si 5.42 -1.74 0.00", "Si -5.45 -1.74 0.00", "Si 0.78 0.18 -1.19", "Si -1.94 -2.53 -1.19", "Si 3.50 2.90 -1.19", "Si -1.82 2.79 -1.20", "Si 3.61 -2.65 -1.20", "Si -4.54 0.07 -1.20", "Si 0.90 -5.37 -1.20", "Si 0.90 5.51 -1.20", "Si 2.20 -1.23 -2.46", "Si -0.52 -3.95 -2.46", "Si 4.91 1.49 -2.46", "Si -3.24 4.21 -2.46", "Si -0.52 1.48 -2.67", "Si -3.24 -1.23 -2.67", "Si 2.20 4.20 -2.67", "Si 0.84 -2.59 -3.85", "Si 3.56 0.13 -3.85", "Si -1.88 0.12 -4.00", "Si 0.84 2.84 -4.00", "Si -0.49 -1.26 -5.28", "Si 2.23 1.46 -5.28"]}, "run_times": ["r²SCAN relaxation in VASP (192 atoms): 1,748 s on 32 vCPUs (AMD EPYC).", "single points of a free atom or molecule in VASP, in several spin states (r²SCAN) (1 atoms): 32 s on 16 vCPUs (AMD EPYC).", "a leg of a r²SCAN trajectory in VASP, 4 runs (193 atoms): 4,904 to 7,548 s each on 32 vCPUs (AMD EPYC).", "r²SCAN relaxation in VASP, after an impact (192 atoms): 7,708 s on 32 vCPUs (AMD EPYC).", "single points in VASP (r²SCAN, r²SCAN+rVV10, PBEsol, RPBE), 3 runs (192 to 193 atoms): 548 to 907 s each on 32 vCPUs (Intel Xeon).", "single points of a free atom or molecule in VASP, in several spin states (r²SCAN, r²SCAN+rVV10, PBEsol, RPBE) (1 atoms): 54 s on 16 vCPUs (AMD EPYC).", "single point in VASP (r²SCAN), 2 runs (192 atoms): 1,005 to 2,103 s each on 32 vCPUs (AMD EPYC, Intel Xeon).", "r²SCAN single point in VASP, with Bader's charges by critic2 (192 atoms): 302 s on 32 vCPUs (Intel Xeon)."]}